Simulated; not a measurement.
{"formula": "Sc2CuZn", "space_group": "P4/mmm", "property": "Bader charges", "method": {"name": "r²SCAN, with Bader's analysis of the density", "program": "our DFT code", "known_error": "In our tests on over 100 crystals, our DFT code's and VASP's mean charges of an element differed by 0.01 e in the median, and by about 0.3 e at most, in perchlorates, where our DFT code's match a calculation with all the electrons."}, "notes": ["A Bader charge is not an oxidation state: in a salt it's usually smaller, and in an alloy it also counts how the atoms share the space.", "Our own script averages the atoms' charges, and gives any maximum of the density on a bond between two like atoms of a non-metal or metalloid to those atoms.", "Electrons between the atoms, as in an electride, count as an atom's unless the density has a maximum there."], "structure": {"cell": {"a": 4.642, "c": 3.289}, "sites": [["Sc", "2e", 0, 0.5, 0.5], ["Cu", "1a", 0, 0, 0], ["Zn", "1c", 0.5, 0.5, 0]], "relaxed_in": "r²SCAN", "starting_structure": "a guess, made by putting other elements into a known structure and scaling its cell"}, "values": {"mean_charges_e": {"Sc": 1.48, "Cu": -1.54, "Zn": -1.42}, "mean_basin_volumes_Å3": {"Sc": 11.9, "Cu": 23.5, "Zn": 23.6}}, "ground_state": {"method": "r²SCAN", "program": "our DFT code", "energy_above_hull_meV_per_atom": 10, "magnetic_order": "none"}, "run_times": {"this_property": ["Our DFT code, r²SCAN single point with Bader charges (4 atoms, 2,744 k-points): 23 s on 4 vCPUs (Intel Xeon)."]}}